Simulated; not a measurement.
{"material": "P6₃/mmc BaAgP(10-10) on C2/m MgV₂O₆(001)", "family": "junctions of semiconductors and insulators", "design": {"substrate": "MgV2O6", "film": "BaAgP", "fit": 1}, "method": "One abrupt interface between two stoichiometric slabs in vacuum, at 0 K, with the film strained to the substrate. Indices are on the axes of each space group's standard setting. Each crystal was relaxed beforehand in r²SCAN+rVV10 in VASP. The learned potential PET-MAD ranked its faces and endings, and with D3 chose the arrangement, and but for magnetic metals and some other magnets set the film's thinning and inner displacements and each slab's far face, which DFT holds as they are. r²SCAN+rVV10 in our DFT code (PAW, 480 eV, dipole correction) relaxed up to 6 Å on each side of the interface, and the same atoms of each slab alone, for up to three pairs of endings. The values are those of the pair with the highest work of separation less the cost of its two cuts, which is the potential's less what the bare slabs gain in DFT. Band edges are those of the unstrained bulk crystals in HSE06, plus any spin–orbit shift from r²SCAN in VASP, lined up by the atoms' potentials in each slab's middle, and followed to the interface along any field there.", "check_against_measurements": {"summary": "The valence offsets were compared with published measurements on 103 pairs, whatever face was measured, and the conduction offsets on 40, many of them derived from measured gaps. They were 0.91 and 0.93 eV off (root mean square). Half of the valence offsets were within 0.38 eV, but 19 missed by over 1 eV, and the worst by 3.9 eV. Sorted afterwards, those with a face that is said to be made neutral by a partly filled plane, or with a warning of a field, did no better than predicting no change, and those with a gap of over 6 eV were about 1.2 eV off. The work and the dipole are unchecked. About a fifth of the library was added after this comparison: most of its magnets, ordered alloys and semimetals, every crystal of over 24 atoms, and those with Pr, Nd or a noble gas.", "properties": {"valence offset": {"bar": "missed, with a mean error in a change of 0.92 eV, against a bar of 0.35 and 1.76 for predicting no change", "least_change_taken_as_resolved": "0.95 eV"}, "conduction offset": {"bar": "missed, with a mean error in a change of 0.70 eV, against a bar of 0.35 and 1.42 for predicting no change", "least_change_taken_as_resolved": "0.95 eV"}}}, "known_limit": "Our DFT code often warns that a k-mesh, which is shifted off Γ, lacks the crystal's symmetry. For 107 bulk crystals with that warning, the HSE06 gaps were within 0.1 eV of VASP's. Its effect on the slabs is untested.", "warnings": ["Nothing tests how far the two crystals would react in time, or whether this interface could be grown. Other faces, endings or oxygen contents can give very different values."], "caution": "Some of these results are doubtful; see the notes after them.", "substrate": {"formula": "MgV2O6", "space_group": "C2/m", "lattice_lengths_A": [9.242, 3.469, 6.634], "face": "(001)", "cells_in_the_ending": 1, "outer_planes_before_relaxing": "O, V at 0.5 Å, O at 0.9 Å, O at 2.0 Å", "on_the_relaxed_bare_face": "each element's outermost atom lies at a depth of 0.0 Å for O, 0.6 Å for V and 2.8 Å for Mg", "hse06_gap_eV": 3.98, "r2scan_rvv10_gap_without_spin_orbit_coupling_eV": 2.85, "spin_orbit_coupling_included": false, "bare_ionisation_energy_eV": 8.02, "bare_electron_affinity_eV": 4.04}, "film": {"formula": "BaAgP", "space_group": "P6_3/mmc", "lattice_lengths_A": [4.484, 4.484, 8.865], "face": "(10-10)", "cells_in_the_ending": 1, "outer_planes_before_relaxing": "Ag, P at 1.3 Å, Ba₂ at 2.6 Å", "on_the_relaxed_bare_face": "each element's outermost atom lies at a depth of 0.0 Å for Ag, 0.9 Å for P and 2.2 Å for Ba", "note": "The lattice lengths are the unstrained crystal's, and the bare levels the strained film's.", "hse06_gap_eV": 0.73, "r2scan_rvv10_gap_without_spin_orbit_coupling_eV": 0.39, "spin_orbit_coupling_included": true, "bare_ionisation_energy_eV": 3.67, "bare_electron_affinity_eV": 2.94}, "fit": "2 cells of BaAgP(10-10) on 5 of MgV₂O₆(001), with [1-210] along [100], in 80.1 Å² and 207 atoms; the film is strained by +3.1% and −2.2% in the plane and −0.1% along its normal", "values": {"valence_offset_eV": 3.71, "conduction_offset_eV": 0.46, "work_of_separation_J_per_m2": 1.08, "shortest_distance_across_A": 2.23, "interface_dipole_eV": -0.63, "alignment": "staggered (type II), with the lower conduction edge in MgV₂O₆ and the higher valence edge in BaAgP"}, "standard_errors": {"valence_offset_eV": 0.2, "conduction_offset_eV": 0.2, "interface_dipole_eV": 0.2}, "definitions": {"valence_offset_eV": "The film's valence edge less the substrate's.", "conduction_offset_eV": "The film's conduction edge less the substrate's.", "work_of_separation_J_per_m2": "The energy to part the interface into two relaxed slabs, with the film still strained.", "shortest_distance_across_A": "The shortest distance between an atom of the substrate and one of the film.", "interface_dipole_eV": "How far joining raises the film's levels against the substrate's, from where a common vacuum level puts them.", "standard_errors": "Rough allowances for tied endings, a field in a slab, charge in r²SCAN's bands or a semimetal's gap on the k-mesh. They aren't statistical, and leave out the method's own error."}, "search": ["the learned potential PET-MAD, with D3's dispersion, relaxed 32 placings, and has a work of separation of 1.24 J/m² for this one", "MgV₂O₆ ends, before relaxing and in one cell of its face, in O, V at 0.5 Å, O at 0.9 Å, O at 2.0 Å", "BaAgP ends, before relaxing and in one cell of its face, in Ag, P at 1.3 Å, Ba₂ at 2.6 Å"], "other_endings": [], "bonding": "shortest distance across 2.23 Å (Ag–O, the film's atom first); contacts within 1.17 times their covalent radii and 0.7 Å of both atoms' shortest: Ag–O 3.7 per nm² at 2.23–2.36 Å, P–V 2.5 per nm² at 2.31–2.33 Å, Ba–O 11.2 per nm² at 2.45–3.05 Å, Ag–V 3.7 per nm² at 2.75–2.80 Å", "structure": {"cell_A": [[0.0, 9.242, 0.0], [-8.672, 4.621, 0.0], [0.0, 0.0, 56.0]], "symbols": "O V O O Mg O O V O O V O O Mg O O V O O V O O Mg O O V O O V O O Mg O O V O O V O O Mg O O V O O V O O Mg O O V O O V O O Mg O O V O O V O O Mg O O V O O V O O Mg O O V O O V O O Mg O O V O O V O O Mg O O V O O V O O Mg O O V O O V O O Mg O O V O O V O O Mg O O V O O V O O Mg O O V O Ag P Ba Ba Ag P Ag P Ba Ba Ag P Ag P Ba Ba Ag P Ag P Ba Ba Ag P Ag P Ba Ba Ag P Ag P Ba Ba P Ag Ag P Ba Ba Ag P Ag P Ba Ba Ag P Ag P Ba Ba Ag P Ag P Ba Ba Ag P Ag P Ba Ba Ag P Ag P Ba Ba P Ag", "substrate_atoms": 135, "positions_from_the_learned_potential_A": [[-5.2, 10.29, 6.97], [-3.47, 10.53, 7.62], [-3.46, 2.84, 8.1], [-3.47, 9.61, 9.02], [-3.47, 3.94, 9.78], [-5.2, 2.8, 10.48], [-5.2, 9.6, 11.52], [-5.2, 11.22, 11.93], [-3.47, 2.22, 12.47], [-5.2, 3.66, 13.22], [-3.47, 3.93, 13.76], [-5.2, 10.18, 14.15], [-3.47, 3.1, 15.21], [-5.2, 11.2, 15.89], [-3.47, 10.07, 16.56], [-5.2, 2.99, 17.62], [-5.2, 4.62, 18.02], [-5.2, 9.5, 18.55], [-3.47, 10.94, 19.3], [-5.2, 11.22, 19.79], [-5.18, 3.59, 20.23], [-5.23, 10.38, 21.26], [-6.97, 9.36, 21.93], [-2.52, 4.33, 23.54], [-3.0, 10.58, 23.5], [-3.05, 2.86, 24.24], [-4.73, 3.23, 23.26], [-3.47, 5.67, 6.97], [-1.73, 5.91, 7.62], [-1.73, 7.46, 8.1], [-1.73, 4.99, 9.02], [-1.74, 8.56, 9.78], [-3.47, 7.42, 10.48], [-3.47, 4.98, 11.52], [-3.47, 6.6, 11.93], [-1.73, 6.85, 12.47], [-3.47, 8.28, 13.22], [-1.73, 8.55, 13.76], [-3.47, 5.56, 14.15], [-1.73, 7.72, 15.21], [-3.47, 6.58, 15.89], [-1.73, 5.45, 16.56], [-3.47, 7.61, 17.62], [-3.47, 9.24, 18.02], [-3.47, 4.88, 18.55], [-1.73, 6.32, 19.3], [-3.47, 6.55, 19.85], [-3.47, 8.15, 20.34], [-3.46, 5.67, 21.31], [-5.26, 4.75, 21.88], [-1.07, 7.83, 23.24], [-0.71, 6.12, 25.48], [-0.51, 7.69, 24.81], [-1.17, 8.85, 25.81], [-1.73, 1.05, 6.97], [-8.67, 5.91, 7.62], [-8.67, 7.46, 8.1], [-8.67, 4.99, 9.02], [-0.0, 3.94, 9.78], [-1.73, 2.8, 10.48], [-1.73, 9.6, 11.52], [-1.73, 1.97, 11.93], [-8.67, 6.85, 12.47], [-1.73, 3.66, 13.22], [-8.67, 8.55, 13.76], [-1.73, 0.94, 14.15], [-8.67, 7.72, 15.21], [-1.73, 1.96, 15.89], [-8.67, 5.45, 16.56], [-1.73, 2.99, 17.62], [-1.73, 4.62, 18.02], [-1.73, 9.5, 18.55], [-0.0, 1.7, 19.3], [-1.73, 1.91, 19.84], [-1.74, 3.5, 20.33], [-1.72, 0.97, 21.24], [-3.56, 9.42, 21.91], [-8.63, 8.3, 22.77], [-8.47, 5.69, 23.6], [-8.63, 7.25, 24.09], [-1.33, 2.69, 25.17], [-8.67, 10.29, 6.97], [-6.93, 10.53, 7.62], [-6.93, 12.08, 8.1], [-6.93, 9.61, 9.02], [-6.94, 3.94, 9.78], [-8.67, 12.05, 10.48], [-8.67, 9.6, 11.52], [-8.67, 11.22, 11.93], [-6.94, 11.47, 12.47], [-0.0, 8.28, 13.22], [-6.94, 3.93, 13.76], [-0.0, 5.56, 14.15], [-6.94, 12.34, 15.21], [-8.67, 11.2, 15.89], [-6.94, 10.07, 16.56], [-8.67, 12.23, 17.62], [-8.67, 13.86, 18.02], [-8.67, 9.5, 18.55], [-6.94, 10.94, 19.3], [-8.67, 11.24, 19.77], [-0.04, 8.23, 20.17], [-8.65, 10.43, 21.27], [-1.58, 4.76, 21.86], [-7.1, 12.63, 22.35], [-6.61, 10.32, 23.74], [-6.35, 11.98, 23.65], [-7.36, 12.57, 25.05], [-6.94, 5.67, 6.97], [-5.2, 5.91, 7.62], [-5.2, 7.46, 8.1], [-5.2, 4.99, 9.02], [-5.21, 8.56, 9.78], [-6.94, 7.42, 10.48], [-6.94, 4.98, 11.52], [-6.94, 6.6, 11.93], [-5.2, 6.85, 12.47], [-6.94, 8.28, 13.22], [-5.2, 8.55, 13.76], [-6.94, 5.56, 14.15], [-5.2, 7.72, 15.21], [-6.94, 6.58, 15.89], [-5.2, 5.45, 16.56], [-6.94, 7.61, 17.62], [-6.94, 9.24, 18.02], [-6.94, 4.88, 18.55], [-5.2, 6.32, 19.3], [-6.94, 6.61, 19.82], [-6.92, 8.21, 20.27], [-6.94, 5.77, 21.26], [-0.06, 9.18, 21.95], [-5.0, 8.31, 22.99], [-5.55, 5.76, 23.72], [-5.47, 7.33, 24.27], [-7.13, 7.63, 25.01], [-8.49, 12.36, 49.03], [-8.48, 5.43, 48.1], [-6.29, 7.74, 46.75], [-2.02, 7.73, 46.75], [-8.49, 10.05, 45.52], [-4.15, 5.43, 45.51], [-4.15, 7.74, 44.18], [-8.49, 12.36, 44.24], [-6.32, 10.04, 42.91], [-1.98, 10.04, 42.91], [-8.49, 12.36, 41.62], [-4.15, 7.73, 41.62], [-4.15, 10.04, 40.33], [-8.49, 5.42, 40.33], [-6.32, 7.73, 39.03], [-1.98, 7.73, 39.03], [-8.49, 10.04, 37.74], [-4.15, 5.42, 37.74], [-4.15, 7.73, 36.45], [-8.49, 12.36, 36.45], [-6.32, 10.04, 35.16], [-1.98, 10.04, 35.16], [-8.49, 12.36, 33.86], [-4.15, 7.73, 33.86], [-4.15, 10.04, 32.57], [-8.49, 5.42, 32.57], [-6.32, 7.73, 31.28], [-1.98, 7.73, 31.28], [-8.32, 10.05, 29.97], [-4.21, 5.42, 29.97], [-4.4, 7.77, 28.74], [-8.43, 12.35, 28.82], [-7.03, 10.02, 26.54], [-1.94, 1.1, 27.57], [-4.27, 7.5, 26.24], [-4.02, 9.67, 25.27], [-8.49, 7.74, 49.03], [-8.48, 10.05, 48.1], [-6.29, 12.36, 46.75], [-2.02, 3.11, 46.75], [-8.49, 5.42, 45.52], [-4.15, 10.05, 45.51], [-4.15, 3.12, 44.18], [-8.49, 7.74, 44.24], [-6.32, 5.42, 42.91], [-1.98, 5.42, 42.91], [-8.49, 7.73, 41.62], [-4.15, 3.11, 41.62], [-4.15, 5.42, 40.33], [-8.49, 10.04, 40.33], [-6.32, 12.36, 39.03], [-1.98, 3.11, 39.03], [-8.49, 5.42, 37.74], [-4.15, 10.04, 37.74], [-4.15, 3.11, 36.45], [-8.49, 7.73, 36.45], [-6.32, 5.42, 35.16], [-1.98, 5.42, 35.16], [-8.49, 7.73, 33.86], [-4.15, 3.11, 33.86], [-4.15, 5.42, 32.57], [-8.49, 10.04, 32.57], [-6.32, 12.36, 31.28], [-1.98, 3.11, 31.28], [-8.37, 5.42, 29.97], [-4.17, 10.04, 29.98], [-4.39, 3.13, 28.73], [-8.44, 7.77, 28.78], [-6.88, 5.23, 26.78], [-1.91, 5.48, 27.64], [-4.3, 2.95, 26.22], [-3.79, 5.31, 25.22]], "relaxed_positions_A": [[-5.2, 10.29, 6.97], [-3.47, 10.53, 7.62], [-3.46, 2.84, 8.1], [-3.47, 9.61, 9.02], [-3.47, 3.94, 9.78], [-5.2, 2.8, 10.48], [-5.2, 9.6, 11.52], [-5.2, 11.22, 11.93], [-3.47, 2.22, 12.47], [-5.2, 3.66, 13.22], [-3.47, 3.93, 13.76], [-5.2, 10.18, 14.15], [-3.47, 3.1, 15.21], [-5.2, 11.2, 15.89], [-3.47, 10.07, 16.56], [-5.2, 2.99, 17.62], [-5.2, 4.62, 18.02], [-5.2, 9.5, 18.55], [-3.47, 10.94, 19.3], [-5.2, 11.23, 19.8], [-5.18, 3.6, 20.23], [-5.22, 10.38, 21.25], [-6.93, 9.31, 21.99], [-2.54, 4.32, 23.54], [-3.0, 10.56, 23.51], [-3.05, 2.85, 24.26], [-4.74, 3.2, 23.24], [-3.47, 5.67, 6.97], [-1.73, 5.91, 7.62], [-1.73, 7.46, 8.1], [-1.73, 4.99, 9.02], [-1.74, 8.56, 9.78], [-3.47, 7.42, 10.48], [-3.47, 4.98, 11.52], [-3.47, 6.6, 11.93], [-1.73, 6.85, 12.47], [-3.47, 8.28, 13.22], [-1.73, 8.55, 13.76], [-3.47, 5.56, 14.15], [-1.73, 7.72, 15.21], [-3.47, 6.58, 15.89], [-1.73, 5.45, 16.56], [-3.47, 7.61, 17.62], [-3.47, 9.24, 18.02], [-3.47, 4.88, 18.55], [-1.73, 6.32, 19.3], [-3.47, 6.56, 19.87], [-3.47, 8.16, 20.35], [-3.47, 5.67, 21.31], [-5.26, 4.72, 21.92], [-1.11, 7.81, 23.22], [-0.68, 6.12, 25.46], [-0.51, 7.68, 24.79], [-1.2, 8.82, 25.79], [-1.73, 1.05, 6.97], [-8.67, 5.91, 7.62], [-8.67, 7.46, 8.1], [-8.67, 4.99, 9.02], [-0.0, 3.94, 9.78], [-1.73, 2.8, 10.48], [-1.73, 9.6, 11.52], [-1.73, 1.97, 11.93], [-8.67, 6.85, 12.47], [-1.73, 3.66, 13.22], [-8.67, 8.55, 13.76], [-1.73, 0.94, 14.15], [-8.67, 7.72, 15.21], [-1.73, 1.96, 15.89], [-8.67, 5.45, 16.56], [-1.73, 2.99, 17.62], [-1.73, 4.62, 18.02], [-1.73, 9.5, 18.55], [0.0, 1.7, 19.3], [-1.73, 1.92, 19.85], [-1.74, 3.52, 20.34], [-1.72, 0.98, 21.25], [-3.57, 9.39, 21.97], [-8.62, 8.28, 22.75], [-8.49, 5.68, 23.6], [-8.64, 7.24, 24.09], [-1.33, 2.69, 25.17], [-8.67, 10.29, 6.97], [-6.93, 10.53, 7.62], [-6.93, 12.08, 8.1], [-6.93, 9.61, 9.02], [-6.94, 3.94, 9.78], [-8.67, 12.05, 10.48], [-8.67, 9.6, 11.52], [-8.67, 11.22, 11.93], [-6.94, 11.47, 12.47], [0.0, 8.28, 13.22], [-6.94, 3.93, 13.76], [0.0, 5.56, 14.15], [-6.94, 12.34, 15.21], [-8.67, 11.2, 15.89], [-6.94, 10.07, 16.56], [-8.67, 12.23, 17.62], [-8.67, 13.86, 18.02], [-8.67, 9.5, 18.55], [-6.94, 10.94, 19.3], [-8.67, 11.24, 19.79], [-0.04, 8.24, 20.17], [-8.63, 10.43, 21.27], [-1.55, 4.75, 21.91], [-7.09, 12.64, 22.35], [-6.63, 10.33, 23.74], [-6.36, 11.99, 23.66], [-7.36, 12.6, 25.05], [-6.94, 5.67, 6.97], [-5.2, 5.91, 7.62], [-5.2, 7.46, 8.1], [-5.2, 4.99, 9.02], [-5.21, 8.56, 9.78], [-6.94, 7.42, 10.48], [-6.94, 4.98, 11.52], [-6.94, 6.6, 11.93], [-5.2, 6.85, 12.47], [-6.94, 8.28, 13.22], [-5.2, 8.55, 13.76], [-6.94, 5.56, 14.15], [-5.2, 7.72, 15.21], [-6.94, 6.58, 15.89], [-5.2, 5.45, 16.56], [-6.94, 7.61, 17.62], [-6.94, 9.24, 18.02], [-6.94, 4.88, 18.55], [-5.2, 6.32, 19.3], [-6.94, 6.61, 19.82], [-6.93, 8.23, 20.26], [-6.94, 5.78, 21.26], [-0.07, 9.15, 21.98], [-5.08, 8.3, 22.94], [-5.59, 5.74, 23.7], [-5.5, 7.31, 24.26], [-7.15, 7.61, 25.02], [-8.51, 12.37, 49.05], [-8.51, 5.43, 48.12], [-6.31, 7.74, 46.77], [-2.04, 7.73, 46.77], [-8.52, 10.05, 45.54], [-4.18, 5.43, 45.53], [-4.18, 7.74, 44.19], [-8.51, 12.36, 44.26], [-6.35, 10.05, 42.93], [-2.01, 10.05, 42.93], [-8.52, 12.36, 41.64], [-4.18, 7.73, 41.64], [-4.18, 10.05, 40.35], [-8.52, 5.42, 40.35], [-6.35, 7.73, 39.05], [-2.01, 7.73, 39.05], [-8.52, 10.05, 37.76], [-4.18, 5.42, 37.76], [-4.18, 7.73, 36.47], [-8.52, 12.36, 36.47], [-6.35, 10.05, 35.18], [-2.01, 10.05, 35.18], [-8.52, 12.36, 33.88], [-4.18, 7.73, 33.88], [-4.18, 10.05, 32.59], [-8.52, 5.42, 32.59], [-6.35, 7.73, 31.3], [-2.01, 7.73, 31.3], [-8.37, 10.04, 30.0], [-4.24, 5.43, 29.96], [-4.37, 7.76, 28.76], [-8.46, 12.35, 28.84], [-7.01, 10.02, 26.63], [-1.95, 1.04, 27.6], [-4.32, 7.5, 26.23], [-4.06, 9.69, 25.28], [-8.51, 7.74, 49.05], [-8.51, 10.05, 48.12], [-6.31, 12.36, 46.77], [-2.04, 3.11, 46.77], [-8.52, 5.43, 45.54], [-4.18, 10.05, 45.53], [-4.18, 3.12, 44.19], [-8.51, 7.74, 44.26], [-6.35, 5.42, 42.93], [-2.01, 5.42, 42.93], [-8.52, 7.73, 41.64], [-4.18, 3.11, 41.64], [-4.18, 5.42, 40.35], [-8.52, 10.05, 40.35], [-6.35, 12.36, 39.05], [-2.01, 3.11, 39.05], [-8.52, 5.42, 37.76], [-4.18, 10.05, 37.76], [-4.18, 3.11, 36.47], [-8.52, 7.73, 36.47], [-6.35, 5.42, 35.18], [-2.01, 5.42, 35.18], [-8.52, 7.73, 33.88], [-4.18, 3.11, 33.88], [-4.18, 5.42, 32.59], [-8.52, 10.05, 32.59], [-6.35, 12.36, 31.3], [-2.01, 3.11, 31.3], [-8.41, 5.43, 30.0], [-4.21, 10.04, 29.97], [-4.35, 3.13, 28.79], [-8.46, 7.76, 28.78], [-6.83, 5.24, 26.9], [-1.92, 5.48, 27.63], [-4.28, 2.97, 26.23], [-3.8, 5.32, 25.19]], "largest_force_eV_per_A": 0.04}, "notes_on_the_results": {"warnings": ["In r²SCAN's narrower gaps the two crystals' bands overlap, so charge that passes between them may make the offsets too small.", "The joined cell has rearranged, moving an atom of O in MgV₂O₆ by 2.9 Å, and another search could end elsewhere.", "The crystals have begun to react or mix, and the values include that. These atoms have lost at least half of their shortest bonds to their own crystal, and are bonded to the other: 1 O of MgV₂O₆ (from V to Ba)."]}, "run_times": ["structure search with the learned potential PET-MAD and D3 (207 atoms): 619 s on 16 vCPUs (AMD EPYC).", "r²SCAN+rVV10 potentials and edges of a bulk crystal in our DFT code, 2 runs (6 to 9 atoms): 6 to 8 s each on 16 vCPUs (AMD EPYC).", "HSE06 band edges of a bulk crystal in our DFT code, 2 runs (6 to 9 atoms): 8 to 11 s each on 16 vCPUs (AMD EPYC, Intel Xeon).", "r²SCAN+rVV10 relaxation of a slab in our DFT code, 3 runs (72 to 207 atoms): 65 to 437 s each on 16 vCPUs (Intel Xeon).", "r²SCAN+rVV10 single point of a slab in our DFT code (207 atoms): 398 s on 60 vCPUs (Intel Xeon).", "r²SCAN+rVV10 single point of a slab in our DFT code, 2 runs (72 to 135 atoms): 121 to 194 s each on 16 vCPUs (Intel Xeon)."]}